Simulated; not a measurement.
{"series": "Ordered monolayers: R–SH → RS* + ½ H₂; bare Al(111); 2.90 molecules per nm²", "what_changes": "the tail", "about": "These values are gathered from the members' own records, and the series may have further members that aren't given here. A pair of members is compared in the methods that have both. The methods disagree on it if two put it in opposite orders, each by more than any stated margin, and it's otherwise too close to tell if one is within that margin. Signs are counted likewise. A percentage is null where the mean size is within the margin. Agreement between methods doesn't show that they're right.", "quantities": [{"quantity": "the energy of the equation, per molecule, in eV", "methods_and_checks": ["Plane-wave PAW DFT in VASP 6.6.1, at 0 K with no vibrations. rev-vdW-DF2 relaxed the structures, and r²SCAN+rVV10, optB88-vdW and BEEF-vdW are single points on those. This slab is thin: in single points with six more planes, three layers bound 0.05 to 0.14 eV (3 to 4%) more weakly, and their changes of work function were up to 0.1 eV (8%) more negative. These calculations missed our marks against measured monolayers, as their changes of work function are off by 69 to 87%, mostly too negative, and their energies are unchecked. A second, harder search of 55 random layers found a packing over 0.1 eV lower for 3 of them, by up to 0.3 eV (16%). It moved their changes of work function, which depend strongly on the packing, by about 0.14 eV (12%) on average, and by up to 1.6 eV."], "members": [{"member": "R = 1H,1H,2H,2H-perfluorohexyl", "rev-vdW-DF2": -1.59, "r²SCAN+rVV10": -1.59, "optB88-vdW": -1.9, "BEEF-vdW": -1.45}, {"member": "R = pentafluorophenyl", "rev-vdW-DF2": -1.51, "r²SCAN+rVV10": -1.46, "optB88-vdW": -1.71, "BEEF-vdW": -1.34}, {"member": "R = 1H,1H,2H,2H-perfluorodecyl", "rev-vdW-DF2": -1.76, "r²SCAN+rVV10": -1.91, "optB88-vdW": -2.32, "BEEF-vdW": -1.68}], "agreement": {"margin": 0.1, "all methods": {"on_each_member's_sign": {"agree": 3, "disagree": 0}, "on_each_pair's_order": {"agree": 2, "disagree": 0, "too_close_to_tell": 1}}, "r²SCAN+rVV10 against rev-vdW-DF2": {"on_each_member's_sign": {"agree": 3, "disagree": 0}, "on_each_pair's_order": {"agree": 2, "disagree": 0, "too_close_to_tell": 1}, "mean_difference": -0.0333, "mean_absolute_difference_as_percent_of_the_mean_size": 4.1, "mean_absolute_difference_in_changes_between_members_as_percent_of_their_mean_size": 80.0}, "optB88-vdW against rev-vdW-DF2": {"on_each_member's_sign": {"agree": 3, "disagree": 0}, "on_each_pair's_order": {"agree": 2, "disagree": 0, "too_close_to_tell": 1}, "mean_difference": -0.357, "mean_absolute_difference_as_percent_of_the_mean_size": 22.0, "mean_absolute_difference_in_changes_between_members_as_percent_of_their_mean_size": 144.0}, "BEEF-vdW against rev-vdW-DF2": {"on_each_member's_sign": {"agree": 3, "disagree": 0}, "on_each_pair's_order": {"agree": 2, "disagree": 0, "too_close_to_tell": 1}, "mean_difference": 0.13, "mean_absolute_difference_as_percent_of_the_mean_size": 8.0, "mean_absolute_difference_in_changes_between_members_as_percent_of_their_mean_size": 36.0}}}, {"quantity": "the change of work function, in eV", "methods_and_checks": ["Plane-wave PAW DFT in VASP 6.6.1, at 0 K with no vibrations. rev-vdW-DF2 relaxed the structures, and r²SCAN+rVV10, optB88-vdW and BEEF-vdW are single points on those. This slab is thin: in single points with six more planes, three layers bound 0.05 to 0.14 eV (3 to 4%) more weakly, and their changes of work function were up to 0.1 eV (8%) more negative. These calculations missed our marks against measured monolayers, as their changes of work function are off by 69 to 87%, mostly too negative, and their energies are unchecked. A second, harder search of 55 random layers found a packing over 0.1 eV lower for 3 of them, by up to 0.3 eV (16%). It moved their changes of work function, which depend strongly on the packing, by about 0.14 eV (12%) on average, and by up to 1.6 eV."], "members": [{"member": "R = 1H,1H,2H,2H-perfluorohexyl", "rev-vdW-DF2": 0.2, "r²SCAN+rVV10": 0.15, "optB88-vdW": 0.25, "BEEF-vdW": 0.27}, {"member": "R = pentafluorophenyl", "rev-vdW-DF2": 0.63, "r²SCAN+rVV10": 0.54, "optB88-vdW": 0.7, "BEEF-vdW": 0.73}, {"member": "R = 1H,1H,2H,2H-perfluorodecyl", "rev-vdW-DF2": 0.25, "r²SCAN+rVV10": 0.2, "optB88-vdW": 0.29, "BEEF-vdW": 0.31}], "agreement": {"margin": 0.3, "all methods": {"on_each_member's_sign": {"agree": 1, "disagree": 0, "too_close_to_tell": 2}, "on_each_pair's_order": {"agree": 2, "disagree": 0, "too_close_to_tell": 1}}, "r²SCAN+rVV10 against rev-vdW-DF2": {"on_each_member's_sign": {"agree": 1, "disagree": 0, "too_close_to_tell": 2}, "on_each_pair's_order": {"agree": 2, "disagree": 0, "too_close_to_tell": 1}, "mean_difference": -0.0633, "mean_absolute_difference_as_percent_of_the_mean_size": 17.6, "mean_absolute_difference_in_changes_between_members_as_percent_of_their_mean_size": null}, "optB88-vdW against rev-vdW-DF2": {"on_each_member's_sign": {"agree": 1, "disagree": 0, "too_close_to_tell": 2}, "on_each_pair's_order": {"agree": 2, "disagree": 0, "too_close_to_tell": 1}, "mean_difference": 0.0533, "mean_absolute_difference_as_percent_of_the_mean_size": 14.8, "mean_absolute_difference_in_changes_between_members_as_percent_of_their_mean_size": null}, "BEEF-vdW against rev-vdW-DF2": {"on_each_member's_sign": {"agree": 1, "disagree": 0, "too_close_to_tell": 2}, "on_each_pair's_order": {"agree": 2, "disagree": 0, "too_close_to_tell": 1}, "mean_difference": 0.0767, "mean_absolute_difference_as_percent_of_the_mean_size": 21.3, "mean_absolute_difference_in_changes_between_members_as_percent_of_their_mean_size": null}}}]}